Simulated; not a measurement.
{"series": "Adsorption of water and the alcohols, ROH, on Si(100)-(2×1), with one Br on each dimer atom", "what_changes": "the group R", "about": "These values are gathered from the members' own records, and the series may have further members that aren't given here. A pair of members is compared in the methods that have both. The methods disagree on it if two put it in opposite orders, each by more than any stated margin, and it's otherwise too close to tell if one is within that margin. Signs are counted likewise. A percentage is null where the mean size is within the margin. Agreement between methods doesn't show that they're right.", "quantities": [{"quantity": "adsorption energy, in eV", "methods_and_checks": ["Plane-wave PAW DFT, with one adsorbate in a periodic slab's cell. A learned potential proposed the poses, r²SCAN+rVV10 relaxed the best, and the other functionals took its lowest structure, which they relaxed again on metals and left as it was elsewhere, so another form may be lower in them. Each value is for the lowest structure found in which the adsorbate stays whole, counted from the clean slab and the free adsorbate, and is negative for binding. A member that reacted in every start, or in effect in its lowest structure, is missing. Reactions weren't searched for and no barrier was calculated, so a member with no remark on a lower product may be only metastable too. Members can also differ in their cell, as each one's coverage shows, and unlike surfaces in their slab's thickness and in how fully they're ended."], "members": [{"member": "H2O", "note": "0.8 per nm²; hydrogen-bonded, reaching below the outermost atoms; its class is unchecked against measurements", "r²SCAN+rVV10": -0.31, "rev-vdW-DF2": -0.23, "RPBE-D3": -0.13, "HSE06-D3": -0.24, "ωB97M-V": -0.36}, {"member": "MeOH", "note": "0.8 per nm²; no bond to the surface; its class is unchecked against measurements", "r²SCAN+rVV10": -0.27, "rev-vdW-DF2": -0.22, "RPBE-D3": -0.23, "HSE06-D3": -0.23, "ωB97M-V": -0.26}, {"member": "EtOH", "note": "0.8 per nm²; no bond to the surface; its class is unchecked against measurements", "r²SCAN+rVV10": -0.31, "rev-vdW-DF2": -0.25, "RPBE-D3": -0.27, "HSE06-D3": -0.28, "ωB97M-V": -0.3}], "agreement": {"margin": 0.05, "all methods": {"on_each_member's_sign": {"agree": 3, "disagree": 0}, "on_each_pair's_order": {"agree": 0, "disagree": 2, "too_close_to_tell": 1}}, "rev-vdW-DF2 against r²SCAN+rVV10": {"on_each_member's_sign": {"agree": 3, "disagree": 0}, "on_each_pair's_order": {"agree": 0, "disagree": 0, "too_close_to_tell": 3}, "mean_difference": 0.0633, "mean_absolute_difference_as_percent_of_the_mean_size": 21.3, "mean_absolute_difference_in_changes_between_members_as_percent_of_their_mean_size": null}, "RPBE-D3 against r²SCAN+rVV10": {"on_each_member's_sign": {"agree": 3, "disagree": 0}, "on_each_pair's_order": {"agree": 0, "disagree": 0, "too_close_to_tell": 3}, "mean_difference": 0.0867, "mean_absolute_difference_as_percent_of_the_mean_size": 29.2, "mean_absolute_difference_in_changes_between_members_as_percent_of_their_mean_size": null}, "HSE06-D3 against r²SCAN+rVV10": {"on_each_member's_sign": {"agree": 3, "disagree": 0}, "on_each_pair's_order": {"agree": 0, "disagree": 0, "too_close_to_tell": 3}, "mean_difference": 0.0467, "mean_absolute_difference_as_percent_of_the_mean_size": 15.7, "mean_absolute_difference_in_changes_between_members_as_percent_of_their_mean_size": null}, "ωB97M-V against r²SCAN+rVV10": {"on_each_member's_sign": {"agree": 3, "disagree": 0}, "on_each_pair's_order": {"agree": 0, "disagree": 0, "too_close_to_tell": 3}, "mean_difference": -0.01, "mean_absolute_difference_as_percent_of_the_mean_size": 7.9, "mean_absolute_difference_in_changes_between_members_as_percent_of_their_mean_size": null}}}]}